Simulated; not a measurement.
{"formula": "La3Al2Si2", "space_group": "Immm", "property": "magnetic ground state among collinear orders", "method": {"name": "r²SCAN", "program": "dft", "known_error": "On metals with no moment on V to Ni or in an f shell in our tests, it told rightly whether a magnet has a net moment or is an antiferromagnet in 4 of 7, gave moments to 7 of 18 that have no magnetic order, and made weak magnets' moments several times too large. Its competing phases and elements may have used one too. Put on one zero, their energies agreed within 0.13 meV per atom in nine of ten, but about one magnetic run in fifty ended in another state."}, "notes": ["The moments are spins alone, and a site's is that within a sphere whose radius is about 0.4 of its atom's shortest bond.", "A label such as La2 counts that element's sites, in the structure's order.", "r²SCAN can give a metal moments that are too large, or that the real one lacks, and can choose the wrong order."], "caution": "Some of these results are doubtful; see the notes after them.", "structure": {"cell": {"a": 4.149, "b": 4.534, "c": 19.208}, "sites": [["La", "2a", 0, 0, 0], ["La", "4j", 0.5, 0, 0.1878], ["Al", "4i", 0, 0, 0.4334], ["Si", "4j", 0.5, 0, 0.3606]], "relaxed_in": "r²SCAN", "starting_structure": "a guess, made by putting other elements into another crystal's structure, and relaxing or resizing it with learned potentials"}, "values": {"magnetic_order": "antiferromagnetic", "kind_of_order_is_decided_in_this_method": true, "net_moment_μB_per_formula_unit": 0.0, "site_moments_μB": {"La2": [0.19, -0.19]}, "list_of_orders": [{"order": "the ground state's order (spins opposed in all of the La2–La2 pairs at 7.20 Å)", "energy_meV_per_magnetic_atom": -4.1}, {"order": "parallel spins", "energy_meV_per_magnetic_atom": 0}, {"order": "another order (0.2 μB on only half of the La)", "energy_meV_per_magnetic_atom": 9.2}, {"order": "no moments", "energy_meV_per_magnetic_atom": 51}]}, "ground_state": {"method": "r²SCAN", "program": "dft", "energy_above_hull_meV_per_atom": 0}, "notes_on_the_results": {"notes": ["By their coarse meshes of k-points, the list's energies can be several meV off.", "Learned potentials relaxed some other structures of this formula and put them higher, and DFT didn't calculate them, so one may still be lower.", "Spins are parallel out to 7.04 Å, and opposed in all of the La2–La2 pairs at 7.21 Å and in none at 7.50 Å. The spins form (001) layers 2.4 to 7.2 Å apart, two up and two down.", "This is the lowest state found from 12 collinear starts. The list's distances and energies, per magnetic atom, are from rougher runs with fewer k-points, on the structure relaxed from parallel spins. With the two compared states relaxed and with the full k-points, this state lies 4.9 meV per magnetic atom below parallel spins. The atoms that count as magnetic here are 2/3 of the La."]}}